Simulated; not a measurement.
{"property": "formation energy and charge levels of a defect in a 2D semiconductor or insulator", "host": "monolayer MoS₂ (2H)", "formula": "MoS2", "defect": "an interstitial of Li inside the layer", "symbol": "Li_i", "series": ["Interstitials in monolayer MoS₂, with what is put in changing", "Monolayers with Li as an interstitial, with the host changing"], "method": "Plane-wave PAW DFT, on a free-standing monolayer that repeats only in its plane, with no symmetry and no vibrations. r²SCAN+rVV10 made 11 rough relaxations in a cell of 48 sites at one k-point, from different sites, and from the lowest neutral shapes among 120 relaxations in the learned potential PET-MAD and in another.", "no_result": "No interstitial was found, since from every start the neutral atom came out of the layer or displaced another. In the lowest of their ends: One Li lies 1.48 Å beyond the sheet's outer plane of atoms, in line with a site of Mo along the normal, with 3 S at 2.38 Å and 1 Mo at 3.03 Å.", "run_times": ["r²SCAN+rVV10 single point (48 atoms): 16 s on 4 vCPUs (AMD EPYC).", "r²SCAN+rVV10 rough relaxations of the search, up to eight in turn, in the DFT code, 2 runs (49 atoms): 458 to 1,441 s each on 4 vCPUs (AMD EPYC, Intel Xeon).", "relaxations with a learned potential, and not DFT (49 atoms): 13 s on one shared H100.", "relaxations with the learned potential PET-MAD, and not DFT (49 atoms): 217 s on 16 vCPUs (AMD EPYC)."]}